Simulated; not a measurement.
{"material": "Pm-3m Ti₃InN(110) on P6₃/mmc MoS₂(0001)", "family": "metals on semiconductors and insulators", "design": {"substrate": "MoS2", "film": "Ti3InN", "fit": 1}, "method": "One abrupt interface between two stoichiometric slabs in vacuum, at 0 K, with the film strained to the substrate. Indices are on the axes of each space group's standard setting. Each crystal was relaxed beforehand in r²SCAN+rVV10 in VASP. The learned potential PET-MAD ranked its faces and endings, and with D3 chose the arrangement, and but for magnetic metals and some other magnets set the film's thinning and inner displacements and each slab's far face, which DFT holds as they are. r²SCAN+rVV10 in our DFT code (PAW, 480 eV, dipole correction) relaxed up to 6 Å on each side of the interface, and the same atoms of each slab alone, for up to three pairs of endings. The values are those of the pair with the highest work of separation less the cost of its two cuts, which is the potential's less what the bare slabs gain in DFT. Band edges are those of the unstrained bulk crystals in HSE06, plus any spin–orbit shift from r²SCAN in VASP, lined up by the atoms' potentials in each slab's middle, and followed to the interface along any field there.", "check_against_measurements": {"summary": "The barriers were compared with published measurements on 249 pairs, whatever face was measured and with a pair's two barriers related by its measured gap, and were 0.45 eV off for electrons and 0.53 for holes (root mean square), with the largest misses on wide gaps. Their differences between two substrates under one metal beat predicting none, though for electrons only narrowly without the gaps of over 5 eV, but those between two metals on one substrate didn't: they were 0.44 eV off against 0.38, though 70% of those measured at 0.2 eV or more had the right sign. The works were compared with those of 62 pairs, mostly from liquid drops on ceramics or glass and then raised by 28% (the median by which the solid metals' calculated surface energies exceed their liquids' measured surface tensions), and were 0.76 J/m² too high on average, most of all on nitrides, SiC and diamond, and their differences were worse than predicting none (1.04 against 0.54 J/m²). The dipole is unchecked. Where two metals' barriers were calculated to differ by 0.65 eV or more, the measured difference was typically a third of that, so a ranking of metals is the calculation's, and may not hold in real contacts. The 25 electron barriers that were calculated at 0.6 eV or less, with 1.5 eV or more for holes, were 0.5 eV too low on average. About a fifth of the library was added after this comparison: most of its magnets, ordered alloys and semimetals, every crystal of over 24 atoms, and those with Pr, Nd or a noble gas. Eleven electron barriers with those metals, seven of them Cr's, were then 0.77 eV off, or 0.43 without Cr on BN, which was 2.2 eV too low. Three more were stopped unfinished.", "properties": {"electron barrier": {"bar": "missed, with an error in a change of substrate of 0.63 eV, against a bar of 0.40 and 1.31 for predicting no change", "least_change_taken_as_resolved": "0.65 eV"}, "hole barrier": {"bar": "missed, with an error in a change of substrate of 0.80 eV, against a bar of 0.40 and 1.71 for predicting no change", "least_change_taken_as_resolved": "0.8 eV"}}, "failed": {"a barrier's change between two metals on one substrate": "an error of 0.44 eV, against a bar of 0.40 and 0.38 for predicting no change", "work of separation": "an error in a change of 1.04 J/m², against a bar of 0.45 and 0.54 for predicting no change"}}, "known_limit": "Against measurements of liquid metals on crystals with a gap, this method's works of separation did worse than predicting no change. They are those of ideal, clean faces, and can be many times the measured ones, above all on diamond, SiC and nitrides.", "warnings": ["Nothing tests how far the two crystals would react in time, or whether this interface could be grown. Other faces, endings or oxygen contents can give very different values."], "substrate": {"formula": "MoS2", "space_group": "P6_3/mmc", "lattice_lengths_A": [3.175, 3.175, 12.402], "face": "(0001)", "cells_in_the_ending": 1, "outer_planes_before_relaxing": "S, Mo at 1.6 Å", "on_the_relaxed_bare_face": "each element's outermost atom lies at a depth of 0.0 Å for S and 1.6 Å for Mo", "hse06_gap_eV": 1.45, "r2scan_rvv10_gap_without_spin_orbit_coupling_eV": 1.01, "spin_orbit_coupling_included": true, "bare_ionisation_energy_eV": 5.73, "bare_electron_affinity_eV": 4.29}, "film": {"formula": "Ti3InN", "space_group": "Pm-3m", "lattice_lengths_A": [4.179, 4.179, 4.179], "face": "(110)", "cells_in_the_ending": 1, "outer_planes_before_relaxing": "Ti₂, TiInN at 1.5 Å, Ti₂ at 3.0 Å", "on_the_relaxed_bare_face": "each element's outermost atom lies at a depth of 0.0 Å for Ti, 1.3 Å for In and 1.5 Å for N", "note": "The lattice lengths are the unstrained crystal's, and the bare levels the strained film's.", "bare_work_function_eV": 3.49}, "fit": "4 cells of Ti₃InN(110) on 11 of MoS₂(0001), with [001] along [5-4-10], in 96.0 Å² and 212 atoms; the film is strained by +1.8% and −4.5% in the plane and +1.5% along its normal", "values": {"electron_barrier_eV": 0.71, "hole_barrier_eV": 0.74, "work_of_separation_J_per_m2": 2.2, "shortest_distance_across_A": 2.32, "interface_dipole_eV": -1.5}, "standard_errors": {}, "definitions": {"electron_barrier_eV": "The substrate's conduction edge less the Fermi level.", "hole_barrier_eV": "The Fermi level less the substrate's valence edge.", "work_of_separation_J_per_m2": "The energy to part the interface into two relaxed slabs, with the film still strained.", "shortest_distance_across_A": "The shortest distance between an atom of the substrate and one of the film.", "interface_dipole_eV": "How far joining raises the film's levels against the substrate's, from where a common vacuum level puts them."}, "search": ["the learned potential PET-MAD, with D3's dispersion, relaxed 32 placings of 3 pairs of endings, and has a work of separation of 2.40 J/m² for this one", "MoS₂ ends, before relaxing and in one cell of its face, in S, Mo at 1.6 Å", "Ti₃InN ends, before relaxing and in one cell of its face, in Ti₂, TiInN at 1.5 Å, Ti₂ at 3.0 Å"], "other_endings": ["in the same DFT with Ti₃InN ending in Ti, TiInN at 1.5 Å, Ti₂ at 3.0 Å (the cut goes through a plane of Ti₂, and leaves it partly filled, with Ti), which ranks 0.79 J/m² behind: electron barrier 0.73 eV, hole barrier 0.72 eV, dipole −1.94 eV and work of separation 1.40 J/m², with a bare work function of 3.08 eV for Ti₃InN and Ti–S nearest across (its joined cell's furthest atom, of S, moved 1.00 Å)", "in the same DFT with Ti₃InN ending in TiInN, Ti₂ at 1.5 Å, TiInN at 3.0 Å, which ranks 1.33 J/m² behind: electron barrier 0.39 eV, hole barrier 1.06 eV, dipole −0.83 eV and work of separation 0.90 J/m², with a bare work function of 3.84 eV for Ti₃InN and Ti–S nearest across (its joined cell's furthest atom, of Ti, moved 0.53 Å)"], "bonding": "shortest distance across 2.32 Å (Ti–S, the film's atom first); contacts within 1.17 times their covalent radii and 0.7 Å of both atoms' shortest: Ti–S 24.0 per nm² at 2.32–2.78 Å", "structure": {"cell_A": [[-1.587, 8.248, 0.0], [-11.112, -2.749, 0.0], [0.0, 0.0, 48.0]], "symbols": "S Mo S S Mo S S Mo S S Mo S S Mo S S Mo S S Mo S S Mo S S Mo S S Mo S S Mo S S Mo S S Mo S S Mo S S Mo S S Mo S S Mo S S Mo S S Mo S S Mo S S Mo S S Mo S S Mo S S Mo S S Mo S S Mo S S Mo S S Mo S S Mo S S Mo S S Mo S S Mo S S Mo S S Mo S S Mo S S Mo S S Mo S S Mo S S Mo S S Mo S S Mo S S Mo S S Mo S S Mo S Ti In N Ti Ti Ti In N Ti Ti Ti In N Ti Ti Ti In N Ti Ti Ti In N Ti Ti Ti In N Ti Ti Ti In N Ti Ti Ti In N Ti Ti Ti In N Ti Ti Ti In N Ti Ti Ti In N Ti Ti Ti In N Ti Ti Ti In N Ti Ti Ti In N Ti Ti Ti In N Ti Ti Ti In N Ti Ti", "substrate_atoms": 132, "positions_from_the_learned_potential_A": [[-7.94, 0.92, 7.05], [-9.53, 1.83, 8.6], [-7.94, 0.92, 10.16], [-9.52, 1.83, 13.21], [-7.94, 0.92, 14.77], [-9.52, 1.83, 16.32], [-7.94, 0.92, 19.41], [-9.52, 1.83, 20.97], [-7.94, 0.92, 22.52], [-9.57, 1.78, 25.5], [-7.95, 0.92, 27.03], [-9.54, 1.83, 28.73], [-9.53, 3.67, 7.05], [-11.11, 4.58, 8.6], [-9.53, 3.67, 10.16], [-11.11, 4.58, 13.21], [-9.52, 3.67, 14.77], [-11.11, 4.58, 16.32], [-9.52, 3.67, 19.41], [-11.11, 4.58, 20.97], [-9.52, 3.67, 22.52], [-11.07, 4.58, 25.43], [-9.48, 3.63, 26.98], [-10.96, 4.6, 28.59], [-4.76, 0.92, 7.05], [-6.35, 1.83, 8.6], [-4.76, 0.92, 10.16], [-6.35, 1.83, 13.21], [-4.76, 0.92, 14.77], [-6.35, 1.83, 16.32], [-4.76, 0.92, 19.41], [-6.35, 1.83, 20.97], [-4.76, 0.92, 22.52], [-6.37, 1.82, 25.46], [-4.79, 0.88, 27.01], [-6.36, 1.87, 28.7], [-6.35, 3.67, 7.05], [-7.94, 4.58, 8.6], [-6.35, 3.67, 10.16], [-7.94, 4.58, 13.21], [-6.35, 3.67, 14.77], [-7.94, 4.58, 16.32], [-6.35, 3.67, 19.41], [-7.94, 4.58, 20.97], [-6.35, 3.67, 22.52], [-7.92, 4.57, 25.42], [-6.36, 3.65, 26.97], [-7.91, 4.68, 28.59], [-7.94, 6.42, 7.05], [-7.94, -0.92, 8.6], [-7.94, 6.42, 10.16], [-7.94, -0.92, 13.21], [-7.94, 6.42, 14.77], [-7.94, -0.92, 16.32], [-7.94, 6.42, 19.41], [-7.94, -0.92, 20.97], [-7.94, 6.42, 22.52], [-7.95, -0.88, 25.43], [-7.93, 6.47, 26.95], [-7.93, -0.94, 28.6], [-1.59, 0.92, 7.05], [-3.18, 1.83, 8.6], [-1.59, 0.92, 10.16], [-3.17, 1.83, 13.21], [-1.59, 0.92, 14.77], [-3.17, 1.83, 16.32], [-1.59, 0.92, 19.41], [-3.17, 1.83, 20.97], [-1.59, 0.92, 22.52], [-3.18, 1.85, 25.5], [-1.67, 0.87, 27.05], [-3.26, 1.78, 28.69], [-3.18, 3.67, 7.05], [-4.76, 4.58, 8.6], [-3.18, 3.67, 10.16], [-4.76, 4.58, 13.21], [-3.17, 3.67, 14.77], [-4.76, 4.58, 16.32], [-3.17, 3.67, 19.41], [-4.76, 4.58, 20.97], [-3.17, 3.67, 22.52], [-4.71, 4.57, 25.5], [-3.12, 3.64, 27.09], [-4.76, 4.59, 28.58], [-4.76, 6.42, 7.05], [-4.76, -0.92, 8.6], [-4.76, 6.42, 10.16], [-4.76, -0.92, 13.21], [-4.76, 6.42, 14.77], [-4.76, -0.92, 16.32], [-4.76, 6.42, 19.41], [-4.76, -0.92, 20.97], [-4.76, 6.42, 22.52], [-4.72, -0.91, 25.42], [-4.76, 6.45, 27.01], [-4.8, -0.94, 28.61], [-9.53, -1.83, 7.05], [-11.11, -0.92, 8.6], [-9.53, -1.83, 10.16], [-11.11, -0.92, 13.21], [-9.52, -1.83, 14.77], [-11.11, -0.92, 16.32], [-9.52, -1.83, 19.41], [-11.11, -0.92, 20.97], [-9.52, -1.83, 22.52], [-11.17, -0.89, 25.55], [-9.49, -1.86, 26.99], [-11.14, -0.99, 28.6], [-11.11, 0.92, 7.05], [-1.59, 4.58, 8.6], [-11.11, 0.92, 10.16], [-1.59, 4.58, 13.21], [-11.11, 0.92, 14.77], [-1.59, 4.58, 16.32], [-11.11, 0.92, 19.41], [-1.59, 4.58, 20.97], [-11.11, 0.92, 22.52], [-1.58, 4.6, 25.55], [-11.17, 0.98, 27.12], [-1.61, 4.32, 29.28], [-1.59, 6.42, 7.05], [-3.18, 7.33, 8.6], [-1.59, 6.42, 10.16], [-3.17, 7.33, 13.21], [-1.59, 6.42, 14.77], [-3.17, 7.33, 16.32], [-1.59, 6.42, 19.41], [-3.17, 7.33, 20.97], [-1.59, 6.42, 22.52], [-3.15, 7.33, 25.48], [-1.49, 6.44, 27.0], [-3.08, 7.18, 28.74], [-9.89, 1.59, 40.95], [-1.55, 3.65, 40.81], [-10.28, 3.64, 40.74], [-11.71, 3.28, 39.45], [-8.85, 4.02, 39.45], [-1.55, 3.65, 37.9], [-9.88, 1.59, 37.89], [-1.94, 5.72, 37.9], [-8.88, 4.0, 36.4], [-11.67, 3.31, 36.41], [-9.83, 1.57, 34.95], [-1.56, 3.65, 34.92], [-10.26, 3.63, 34.93], [-11.65, 3.23, 33.45], [-8.84, 4.07, 33.46], [-1.54, 3.66, 31.64], [-9.9, 1.61, 32.04], [-2.04, 5.69, 32.0], [-9.16, 3.75, 30.35], [-12.26, 3.67, 30.31], [-4.33, 2.96, 40.95], [-7.11, 2.27, 40.81], [-4.72, 5.02, 40.74], [-6.16, 4.66, 39.45], [-3.3, 5.39, 39.45], [-7.1, 2.28, 37.9], [-4.32, 2.97, 37.89], [-7.5, 4.34, 37.9], [-3.32, 5.37, 36.4], [-6.12, 4.68, 36.41], [-4.37, 2.98, 34.94], [-7.09, 2.27, 34.95], [-4.8, 5.03, 34.9], [-6.14, 4.8, 33.26], [-3.37, 5.34, 33.48], [-7.11, 2.29, 32.2], [-4.33, 3.03, 32.02], [-7.6, 4.33, 31.75], [-3.52, 5.49, 30.51], [-6.38, 3.79, 30.16], [-10.68, 5.71, 40.95], [-2.35, 7.77, 40.81], [-9.48, -0.48, 40.74], [-10.92, -0.84, 39.45], [-8.06, -0.11, 39.45], [-2.34, 7.78, 37.9], [-10.67, 5.72, 37.89], [-1.15, 1.59, 37.9], [-8.08, -0.13, 36.4], [-10.88, -0.82, 36.41], [-10.7, 5.69, 34.98], [-2.34, 7.78, 35.01], [-9.4, -0.48, 34.89], [-10.89, -0.77, 33.5], [-8.09, -0.22, 33.21], [-2.31, 7.78, 32.28], [-10.65, 5.54, 32.08], [-1.08, 1.61, 31.91], [-7.85, 0.82, 30.17], [-10.48, -0.84, 30.83], [-5.13, 7.09, 40.95], [-7.9, 6.4, 40.81], [-3.93, 0.89, 40.74], [-5.36, 0.53, 39.45], [-2.5, 1.27, 39.45], [-7.9, 6.4, 37.9], [-5.12, 7.09, 37.89], [-6.71, 0.22, 37.9], [-2.53, 1.25, 36.4], [-5.32, 0.56, 36.41], [-5.09, 7.12, 34.95], [-7.9, 6.41, 34.88], [-3.94, 0.93, 34.89], [-5.35, 0.45, 33.41], [-2.58, 1.3, 33.37], [-7.95, 6.44, 31.55], [-5.11, 7.2, 31.99], [-6.59, 0.28, 31.72], [-1.83, 0.72, 30.24], [-5.01, 0.81, 30.33]], "relaxed_positions_A": [[-7.94, 0.92, 7.05], [-9.53, 1.83, 8.6], [-7.94, 0.92, 10.16], [-9.52, 1.83, 13.21], [-7.94, 0.92, 14.77], [-9.52, 1.83, 16.32], [-7.94, 0.92, 19.41], [-9.52, 1.83, 20.97], [-7.94, 0.92, 22.52], [-9.59, 1.8, 25.63], [-7.97, 0.94, 27.15], [-9.6, 1.84, 28.9], [-9.53, 3.67, 7.05], [-11.11, 4.58, 8.6], [-9.53, 3.67, 10.16], [-11.11, 4.58, 13.21], [-9.52, 3.67, 14.77], [-11.11, 4.58, 16.32], [-9.52, 3.67, 19.41], [-11.11, 4.58, 20.97], [-9.52, 3.67, 22.52], [-11.08, 4.58, 25.56], [-9.48, 3.64, 27.1], [-10.98, 4.59, 28.68], [-4.76, 0.92, 7.05], [-6.35, 1.83, 8.6], [-4.76, 0.92, 10.16], [-6.35, 1.83, 13.21], [-4.76, 0.92, 14.77], [-6.35, 1.83, 16.32], [-4.76, 0.92, 19.41], [-6.35, 1.83, 20.97], [-4.76, 0.92, 22.52], [-6.38, 1.83, 25.6], [-4.8, 0.87, 27.13], [-6.38, 1.86, 28.82], [-6.35, 3.67, 7.05], [-7.94, 4.58, 8.6], [-6.35, 3.67, 10.16], [-7.94, 4.58, 13.21], [-6.35, 3.67, 14.77], [-7.94, 4.58, 16.32], [-6.35, 3.67, 19.41], [-7.94, 4.58, 20.97], [-6.35, 3.67, 22.52], [-7.93, 4.6, 25.56], [-6.4, 3.65, 27.11], [-7.92, 4.72, 28.75], [-7.94, 6.42, 7.05], [-7.94, -0.92, 8.6], [-7.94, 6.42, 10.16], [-7.94, -0.92, 13.21], [-7.94, 6.42, 14.77], [-7.94, -0.92, 16.32], [-7.94, 6.42, 19.41], [-7.94, -0.92, 20.97], [-7.94, 6.42, 22.52], [-7.97, -0.87, 25.56], [-7.92, 6.48, 27.07], [-7.95, -0.93, 28.71], [-1.59, 0.92, 7.05], [-3.18, 1.83, 8.6], [-1.59, 0.92, 10.16], [-3.17, 1.83, 13.21], [-1.59, 0.92, 14.77], [-3.17, 1.83, 16.32], [-1.59, 0.92, 19.41], [-3.17, 1.83, 20.97], [-1.59, 0.92, 22.52], [-3.18, 1.87, 25.66], [-1.67, 0.86, 27.19], [-3.3, 1.77, 28.83], [-3.18, 3.67, 7.05], [-4.76, 4.58, 8.6], [-3.18, 3.67, 10.16], [-4.76, 4.58, 13.21], [-3.17, 3.67, 14.77], [-4.76, 4.58, 16.32], [-3.17, 3.67, 19.41], [-4.76, 4.58, 20.97], [-3.17, 3.67, 22.52], [-4.7, 4.56, 25.66], [-3.06, 3.67, 27.23], [-4.75, 4.61, 28.67], [-4.76, 6.42, 7.05], [-4.76, -0.92, 8.6], [-4.76, 6.42, 10.16], [-4.76, -0.92, 13.21], [-4.76, 6.42, 14.77], [-4.76, -0.92, 16.32], [-4.76, 6.42, 19.41], [-4.76, -0.92, 20.97], [-4.76, 6.42, 22.52], [-4.72, -0.91, 25.53], [-4.76, 6.47, 27.13], [-4.81, -0.94, 28.73], [-9.53, -1.83, 7.05], [-11.11, -0.92, 8.6], [-9.53, -1.83, 10.16], [-11.11, -0.92, 13.21], [-9.52, -1.83, 14.77], [-11.11, -0.92, 16.32], [-9.52, -1.83, 19.41], [-11.11, -0.92, 20.97], [-9.52, -1.83, 22.52], [-11.19, -0.87, 25.68], [-9.52, -1.84, 27.12], [-11.15, -0.97, 28.73], [-11.11, 0.92, 7.05], [-1.59, 4.58, 8.6], [-11.11, 0.92, 10.16], [-1.59, 4.58, 13.21], [-11.11, 0.92, 14.77], [-1.59, 4.58, 16.32], [-11.11, 0.92, 19.41], [-1.59, 4.58, 20.97], [-11.11, 0.92, 22.52], [-1.6, 4.6, 25.62], [-11.21, 1.01, 27.23], [-1.63, 4.23, 29.46], [-1.59, 6.42, 7.05], [-3.18, 7.33, 8.6], [-1.59, 6.42, 10.16], [-3.17, 7.33, 13.21], [-1.59, 6.42, 14.77], [-3.17, 7.33, 16.32], [-1.59, 6.42, 19.41], [-3.17, 7.33, 20.97], [-1.59, 6.42, 22.52], [-3.14, 7.34, 25.62], [-1.51, 6.41, 27.11], [-3.04, 7.15, 28.89], [-9.86, 1.59, 41.09], [-1.53, 3.65, 40.95], [-10.25, 3.64, 40.87], [-11.69, 3.28, 39.59], [-8.83, 4.02, 39.59], [-1.52, 3.65, 38.04], [-9.85, 1.59, 38.03], [-1.92, 5.71, 38.04], [-8.85, 4.0, 36.54], [-11.65, 3.3, 36.54], [-9.8, 1.57, 35.09], [-1.54, 3.64, 35.06], [-10.24, 3.62, 35.05], [-11.62, 3.2, 33.56], [-8.83, 4.09, 33.59], [-1.52, 3.67, 31.78], [-9.86, 1.58, 32.2], [-2.02, 5.7, 32.1], [-9.12, 3.74, 30.56], [-12.31, 3.64, 30.38], [-4.31, 2.96, 41.09], [-7.08, 2.27, 40.95], [-4.7, 5.02, 40.87], [-6.13, 4.65, 39.59], [-3.27, 5.39, 39.59], [-7.08, 2.28, 38.04], [-4.3, 2.97, 38.03], [-7.47, 4.34, 38.04], [-3.29, 5.37, 36.54], [-6.09, 4.68, 36.54], [-4.38, 2.96, 35.04], [-7.08, 2.26, 35.08], [-4.77, 5.03, 35.02], [-6.12, 4.83, 33.37], [-3.34, 5.26, 33.57], [-7.06, 2.26, 32.31], [-4.31, 2.97, 32.08], [-7.59, 4.31, 31.9], [-3.57, 5.37, 30.67], [-6.37, 3.79, 30.29], [-10.66, 5.71, 41.09], [-2.32, 7.77, 40.95], [-9.46, -0.48, 40.87], [-10.89, -0.84, 39.59], [-8.03, -0.11, 39.59], [-2.32, 7.78, 38.04], [-10.65, 5.71, 38.03], [-1.13, 1.59, 38.04], [-8.06, -0.13, 36.54], [-10.85, -0.82, 36.54], [-10.69, 5.69, 35.11], [-2.32, 7.77, 35.11], [-9.4, -0.49, 35.02], [-10.88, -0.76, 33.63], [-8.06, -0.31, 33.37], [-2.34, 7.74, 32.38], [-10.66, 5.53, 32.16], [-1.03, 1.57, 32.03], [-7.87, 0.82, 30.28], [-10.47, -0.82, 30.94], [-5.1, 7.08, 41.09], [-7.88, 6.4, 40.95], [-3.9, 0.89, 40.87], [-5.34, 0.53, 39.59], [-2.48, 1.27, 39.59], [-7.87, 6.4, 38.04], [-5.09, 7.09, 38.03], [-6.68, 0.22, 38.04], [-2.5, 1.25, 36.54], [-5.3, 0.56, 36.54], [-5.05, 7.1, 35.06], [-7.87, 6.39, 35.03], [-3.9, 0.91, 35.02], [-5.32, 0.41, 33.56], [-2.56, 1.33, 33.49], [-7.94, 6.42, 31.59], [-5.1, 7.19, 32.06], [-6.63, 0.21, 31.88], [-1.81, 0.74, 30.33], [-5.08, 0.79, 30.5]], "largest_force_eV_per_A": 0.037}, "run_times": ["structure search with the learned potential PET-MAD and D3 (212 atoms): 521 s on 16 vCPUs (AMD EPYC).", "r²SCAN+rVV10 potentials and edges of a bulk crystal in our DFT code (6 atoms): 5 s on 16 vCPUs (Intel Xeon).", "HSE06 band edges of a bulk crystal in our DFT code (6 atoms): 6 s on 16 vCPUs (AMD EPYC).", "r²SCAN+rVV10 relaxation of a slab in our DFT code, 7 runs (80 to 212 atoms): 45 to 1,926 s each on 16 vCPUs (AMD EPYC, Intel Xeon).", "r²SCAN+rVV10 single point of a slab in our DFT code, 3 runs (212 atoms): 273 to 299 s each on 60 vCPUs (AMD EPYC).", "r²SCAN+rVV10 single point of a slab in our DFT code, 4 runs (80 to 132 atoms): 91 to 166 s each on 16 vCPUs (AMD EPYC)."]}